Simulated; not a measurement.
{"formula": "Ca3SnCl2", "space_group": "Immm", "property": "band gap", "method": {"name": "HSE06, without phonons or spin–orbit coupling, but for the values that name the coupling", "program": "dft", "known_error": "In our tests on 27 semiconductors to which it gave under 1 eV, HSE06 missed the measured gap by 0.2 eV on average."}, "notes": ["The change that spin–orbit coupling makes to the gap is from HSE06 made self-consistent with it.", "Coordinates of k are in the reciprocal axes of the conventional cell."], "caution": "The crystal's structure or ground state is in some doubt; see the notes after the results.", "values": {"band_gap_eV": 0.23, "gap_type": "indirect", "valence_top_at": "Γ", "conduction_bottom_at": "zone-boundary point k = (0, 0, 1)", "least_direct_gap_eV": 0.37, "least_direct_gap_at": "Γ", "band_gap_with_spin_orbit_eV": 0.22, "least_direct_gap_with_spin_orbit_eV": 0.36}, "structure": {"cell": {"a": 4.415, "b": 5.959, "c": 12.921}, "sites": [["Ca", "2a", 0, 0, 0], ["Ca", "4i", 0, 0, 0.3405], ["Sn", "2d", 0.5, 0, 0.5], ["Cl", "4j", 0.5, 0, 0.1782]], "relaxed_in": "r²SCAN+rVV10", "starting_structure": "a guess, made by putting other elements into a known structure and scaling its cell"}, "ground_state": {"method": "r²SCAN+rVV10", "program": "dft", "energy_above_hull_meV_per_atom": 142, "band_gap_eV": 0.0, "band_gap_with_spin_orbit_eV": 0.0, "magnetic_order": "none"}, "notes_on_the_results": {"notes": ["The remaining notes are on the crystal's structure and ground state.", "The ground state's bands, in r²SCAN+rVV10, touch or overlap only slightly, and that functional can close a real gap."]}, "run_times": {"this_property": ["HSE06 single point with band energies, 5 runs (6 atoms): from 12 s (72 k-points, bands at 4 k-points) to 32 s (135 k-points, bands at 3 k-points) on 16 vCPUs, summing to 1.8 min.", "HSE06 single point (6 atoms, 72 k-points): 15 s on 16 vCPUs (Intel Xeon).", "HSE06+SOC single point (6 atoms, 72 k-points): 86 s on 16 vCPUs (Intel Xeon).", "HSE06+SOC single point with band energies, 2 runs (6 atoms, 72 k-points, bands at 4 k-points): 89 s to 2.0 min each on 16 vCPUs.", "Together these used 1.9 vCPU-hours."]}}